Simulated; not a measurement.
{"formula": "BiSnBS4", "space_group": "P2_1", "property": "band gap", "method": {"name": "HSE06, without phonons or spin–orbit coupling, but for the values that name the coupling", "program": "dft", "known_error": "In our tests on 56 compounds of Tl, Pb or Bi, HSE06 without spin–orbit coupling missed the measured gap by 0.5 eV on average, and was usually too wide."}, "notes": ["HSE06's band edges were sought on its k-mesh, at points where the ground state's bands lie at or near their edges, and where its own levels pointed to a narrower gap. So a place that symmetry doesn't fix is usually taken from those bands, and is only rough.", "The change that spin–orbit coupling makes to the gap is from HSE06 made self-consistent with it.", "In our tests on 16 gaps under 4 eV, HSE06 with the coupling was 0.2 eV narrower than measured on average, and it can be 1 eV narrower in an ionic crystal.", "Coordinates of k are in the reciprocal axes of the conventional cell."], "structure": {"cell": {"a": 5.979, "b": 6.267, "c": 9.124, "beta": 107.63}, "sites": [["Bi", "2a", 0.1919, 0, 0.355], ["Sn", "2a", 0.2301, 0.0724, 0.9426], ["B", "2a", 0.3468, 0.4963, 0.3032], ["S", "2a", 0.0651, 0.4929, 0.3398], ["S", "2a", 0.0967, 0.4801, 0.9218], ["S", "2a", 0.4931, 0.251, 0.2826], ["S", "2a", 0.5035, 0.7403, 0.2988]], "relaxed_in": "r²SCAN+rVV10", "starting_structure": "a guess, made by putting other elements into another crystal's structure, and relaxing or resizing it with learned potentials"}, "values": {"band_gap_eV": 2.05, "gap_type": "indirect", "valence_top_at": "near k = (0.49, 0, −0.39)", "conduction_bottom_at": "near k = (0.13, 0, −0.2)", "least_direct_gap_eV": 2.22, "least_direct_gap_at": "near k = (0.45, 0, −0.4)", "band_gap_with_spin_orbit_eV": 1.86, "least_direct_gap_with_spin_orbit_eV": 1.89}, "ground_state": {"method": "r²SCAN+rVV10", "program": "dft", "energy_above_hull_meV_per_atom": 0, "band_gap_eV": 1.66, "band_gap_with_spin_orbit_eV": 1.48, "magnetic_order": "none"}, "run_times": {"this_property": ["HSE06 single point with band energies, 2 runs (14 atoms): 18 s (12 k-points, bands at 4 k-points) and 37 s (30 k-points, bands at 10 k-points) on 16 vCPUs (AMD EPYC).", "HSE06+SOC single point with band energies (14 atoms, 12 k-points, bands at 4 k-points): 2.3 min on 16 vCPUs (AMD EPYC).", "Together these used 52 vCPU-minutes."]}}